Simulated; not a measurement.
{"material": "amorphous Si₇₃Al₁₇Ti₁₀ oxynitride with 33% N", "family": "silicate, aluminate and oxynitride glasses", "design": {"Al": 17, "Mg": 0, "Sr": 0, "La": 0, "Y": 0, "Sc": 0, "Ta": 0, "Ti": 10, "nitrogen": 33}, "nominal_atomic_percent": {"Si": 27.61, "Al": 6.43, "Ti": 3.78, "O": 41.66, "N": 20.52}, "method": "One small cell of this glass, which a learned potential quenched from the melt. r²SCAN in the DFT code relaxed the atoms without spin, in a cell whose volume the potential had set, and HSE06 was run on the result. A gap lies between a cell's highest filled and lowest empty levels at Γ, so tail and defect states count. The formation energy is from the elements' crystals and O₂ and N₂ molecules, with no correction. The quench is many orders of magnitude faster than any real melt's, and the glass has no hydrogen or pores, so a deposited film may be denser or lighter. This composition may crystallise, unmix or lose nitrogen when it is really melted.", "check_against_measurements": "None of these values has been checked against measurements.", "atoms_in_the_cell": {"Al": 5, "N": 17, "O": 34, "Si": 23, "Ti": 3}, "shows_crystalline_order": false, "formation_energy_ev_per_atom": -2.242, "r2scan_gap_ev": 1.511, "hse06_gap_ev": 2.728, "relaxation": {"converged": true, "steps": 8, "energy_change_ev": -0.225, "largest_force_left_ev_per_angstrom": 0.041}, "structure_from_the_learned_potential": {"cubic_cell_side_angstrom": 10.173, "positions_angstrom": {"Al": [[0.23, 1.342, 5.789], [9.484, 5.41, 9.364], [2.634, 8.303, 0.006], [5.912, 1.59, 5.156], [3.474, 0.138, 3.219]], "N": [[6.221, 5.497, 3.483], [1.475, 9.284, 0.879], [5.435, 5.488, 0.751], [4.797, 1.938, 6.75], [6.374, 10.102, 5.999], [9.467, 9.407, 2.68], [2.034, 1.453, 6.32], [0.629, 4.922, 5.707], [9.602, 0.939, 0.346], [6.048, 3.969, 8.493], [8.768, 6.88, 3.116], [5.797, 2.903, 2.096], [3.498, 1.367, 1.57], [7.515, 1.612, 7.836], [9.204, 3.563, 9.653], [2.334, 1.438, 9.253], [4.056, 1.659, 4.169]], "O": [[2.702, 8.064, 8.508], [8.431, 4.571, 4.632], [0.102, 6.279, 8.05], [3.933, 7.784, 0.942], [7.873, 8.878, 7.837], [1.104, 7.287, 2.653], [1.975, 3.753, 7.828], [10.144, 2.551, 4.6], [4.14, 5.844, 8.55], [9.942, 6.002, 0.73], [6.197, 3.329, 5.17], [3.816, 3.564, 9.999], [2.345, 6.223, 6.706], [6.015, 7.856, 9.544], [7.804, 6.25, 8.76], [8.453, 4.11, 7.366], [5.172, 1.484, 9.368], [8.441, 8.573, 0.178], [1.856, 9.757, 3.491], [7.053, 1.266, 3.848], [7.248, 0.49, 1.438], [10.142, 7.637, 5.627], [3.211, 3.82, 5.524], [6.7, 5.665, 6.27], [9.121, 0.102, 5.946], [3.855, 4.156, 2.704], [0.883, 2.683, 1.412], [6.375, 7.697, 1.952], [10.162, 1.995, 7.604], [0.292, 4.769, 3.037], [8.422, 2.804, 2.034], [4.533, 9.097, 3.894], [4.547, 7.676, 6.591], [7.09, 7.932, 4.496]], "Si": [[10.096, 6.174, 2.31], [7.758, 0.091, 6.938], [5.406, 7.216, 0.758], [9.522, 2.602, 0.855], [8.684, 9.906, 1.153], [3.489, 2.177, 5.748], [4.184, 2.541, 2.675], [1.69, 2.122, 7.854], [8.783, 2.737, 8.229], [7.126, 1.854, 2.373], [5.403, 4.593, 2.246], [3.783, 1.925, 10.089], [0.488, 6.415, 6.519], [7.141, 5.024, 7.695], [7.099, 6.918, 3.152], [4.848, 4.703, 9.494], [3.522, 7.023, 7.624], [6.87, 4.707, 4.899], [9.953, 4.131, 4.44], [0.959, 8.906, 2.442], [7.572, 7.961, 9.122], [5.829, 2.224, 8.036], [2.106, 4.541, 6.409]], "Ti": [[1.357, 1.005, 0.671], [5.491, 8.665, 5.319], [9.001, 8.407, 4.292]]}}, "structure_relaxed_by_dft": {"cubic_cell_side_angstrom": 10.173, "positions_angstrom": {"Al": [[0.224, 1.385, 5.817], [9.533, 5.401, 9.363], [2.604, 8.371, 10.113], [5.934, 1.568, 5.117], [3.491, 0.137, 3.259]], "N": [[6.183, 5.467, 3.5], [1.445, 9.277, 0.87], [5.404, 5.493, 0.763], [4.823, 1.922, 6.762], [6.389, 10.094, 5.998], [9.459, 9.405, 2.637], [2.027, 1.514, 6.318], [0.661, 4.901, 5.712], [9.626, 0.935, 0.352], [6.034, 3.974, 8.504], [8.684, 6.801, 2.95], [5.786, 2.893, 2.099], [3.488, 1.372, 1.586], [7.514, 1.609, 7.882], [9.194, 3.579, 9.689], [2.355, 1.444, 9.264], [4.069, 1.677, 4.181]], "O": [[2.716, 8.106, 8.451], [8.452, 4.68, 4.654], [0.105, 6.295, 8.035], [3.871, 7.794, 0.894], [7.841, 8.856, 7.837], [0.993, 7.338, 2.809], [2.016, 3.775, 7.849], [10.091, 2.562, 4.607], [4.12, 5.854, 8.588], [10.106, 6.035, 0.69], [6.303, 3.282, 5.159], [3.805, 3.565, 10.018], [2.351, 6.226, 6.715], [5.989, 7.857, 9.544], [7.807, 6.241, 8.777], [8.45, 4.107, 7.371], [5.194, 1.494, 9.408], [8.427, 8.534, 0.176], [1.85, 9.802, 3.465], [6.999, 1.174, 3.781], [7.252, 0.492, 1.358], [10.104, 7.586, 5.581], [3.277, 3.845, 5.555], [6.687, 5.65, 6.288], [9.134, 0.167, 6.046], [3.825, 4.156, 2.7], [0.885, 2.675, 1.407], [6.272, 7.711, 1.962], [0.007, 2.057, 7.636], [0.285, 4.775, 3.038], [8.422, 2.768, 2.061], [4.538, 9.11, 3.971], [4.612, 7.642, 6.614], [7.134, 7.915, 4.421]], "Si": [[10.119, 6.16, 2.285], [7.767, 0.099, 6.966], [5.346, 7.219, 0.738], [9.519, 2.594, 0.883], [8.675, 9.896, 1.109], [3.514, 2.192, 5.761], [4.178, 2.55, 2.682], [1.706, 2.153, 7.868], [8.782, 2.747, 8.263], [7.113, 1.821, 2.342], [5.376, 4.575, 2.248], [3.802, 1.931, 10.112], [0.5, 6.405, 6.497], [7.143, 5.015, 7.707], [7.022, 6.881, 3.105], [4.829, 4.698, 9.507], [3.553, 7.029, 7.621], [6.876, 4.7, 4.912], [9.946, 4.144, 4.453], [0.957, 8.94, 2.433], [7.548, 7.946, 9.122], [5.831, 2.218, 8.059], [2.145, 4.544, 6.412]], "Ti": [[1.378, 1.025, 0.679], [5.554, 8.643, 5.338], [9.033, 8.255, 4.13]]}}, "run_times": ["a learned potential's quench at 7 K/ps in LAMMPS, 4 melts to a run, 4 runs (399 to 402 atoms): 3,617 to 3,711 s each on 4 vCPUs (AMD EPYC).", "a learned potential's quench of 6 small cells in LAMMPS (82 atoms): 282 s on 4 vCPUs (AMD EPYC).", "r²SCAN relaxation, 6 runs (79 to 82 atoms): 19 to 64 s each on 16 vCPUs (AMD EPYC).", "r²SCAN single point, 6 runs (79 to 82 atoms): 8 to 25 s each on 16 vCPUs (AMD EPYC, Intel Xeon).", "HSE06 single point, 6 runs (79 to 82 atoms): 24 to 111 s each on 16 vCPUs (AMD EPYC, Intel Xeon)."]}